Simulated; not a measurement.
{"property": "nucleation of a metal on a surface: a small cluster, flat against heaped", "metal": "Au", "atoms": 4, "substrate": "bare ZrN(100)", "series": ["Au clusters on bare ZrN(100), by the number of atoms", "Clusters of 4 atoms on bare ZrN(100), by the metal", "Clusters of 4 Au atoms, by the substrate"], "slab": "The slab was cut from the bulk crystal, with 4 atomic layers. The lowest 2 are held at the bulk's places. Its cell has 104 atoms. ", "method": "Plane-wave PAW DFT, with a dipole correction, a 3×3 k-mesh and 0.15 eV of Gaussian smearing, from which the energies are extrapolated to none. r²SCAN+rVV10 (cutoff 510 eV) chose the structures. RPBE (510 eV) and PBEsol (510 eV) relaxed those again wherever they give a value, with no wider search. All are on r²SCAN+rVV10's lattice. In the DFT code each final energy had a search for lower electronic states with collinear spins, which doesn't try every magnetic order. There is no spin–orbit, zero-point or thermal term, and no vibrations were calculated. The free atom is in each method's lowest state, which needn't be the real atom's.", "search": "The learned potentials PET-MAD-S v1.6.0 and PET-OMat-S v1.0.0 (with D3) and a third one relaxed 470 random, grown and altered starts, and any that split or came within 4.3 Å of its periodic image was dropped. r²SCAN+rVV10 at 450 eV on a 2×2 k-mesh shifted off Γ began to relax 19 of their low structures, and went on with 5, of which 3 had the full settings. A potential also chose some of the relaxations' steps, but every structure here ends on DFT's own forces (at most 0.06 eV/Å, or 0.08 in the other relaxed methods).", "definitions": "A cluster is heaped if an atom sits on top of others, or stands over 1.2 Å above one and clearly further from the slab, so an upright one counts. Any other is called flat, and can be tilted, puckered or even three-dimensional. Either may be a saddle. One under which a bond of the slab has parted counts apart, as reacted. Reactions, alloying and defects weren't searched for. But for their difference, the energies are of the lower of flat and heaped, and a positive binding is a gain.", "known_errors": "This method missed our own marks against measurements. In r²SCAN+rVV10, dimers' binding on metals had a median error of 47% (0.09 eV; always guessing the measured median gives 34%), too strong in 6 of 14, with the right sign in 10 of 11 changes over 0.1 eV. Lone atoms' binding, nearly all on metals, had a median error of 26% (0.53 eV; always guessing the measured median gives 15%), too strong in 21 of 26, with the right sign in 48 of 62 changes over 0.1 eV. Whether the flat cluster of six is the lower gave the observed wetting in 50 of 59 pairs, and wrongly said 'wets' in 9 and 'does not wet' in 0, while guessing that metals alone are wetted gets 50. No nitride, silica or passivated face was among these. A search of twice the effort from another seed, on 25 random pairs of this sort, ended over 0.1 eV lower for 8 of 129 structures and as much higher for 1 (by at most 1.2 eV, or 11% of that one's binding against free atoms). It found 6 forms that the first hadn't, and missed 3. With a denser mesh (and a metal one layer thicker) or a wider sheet, the binding per atom of 12 clusters of four against free atoms moved by at most 0.09 eV (2%). Heaped less flat moved by at most 0.11 eV (10% of its mean size), but for one case whose new search missed the lowest heap, by 2.0 eV.", "doubts": ["Some of these results are doubtful; see the notes after them."], "energies_eV": {"heaped less flat, for the whole cluster (positive if flat is lower)": {"r²SCAN+rVV10": 0.99, "RPBE": 0.79, "PBEsol": 0.81}, "binding per atom, against lone adatoms": {"r²SCAN+rVV10": 0.1, "RPBE": -0.09, "PBEsol": 0.08}, "binding of the last atom, against a lone adatom": {"r²SCAN+rVV10": 0.21, "RPBE": -0.06, "PBEsol": 0.2}, "energy per atom over the bulk metal": {"r²SCAN+rVV10": 0.21, "RPBE": -0.1, "PBEsol": 0.42}, "binding per atom, against free atoms": {"r²SCAN+rVV10": 3.61, "RPBE": 2.56, "PBEsol": 3.32}, "binding against two clusters, of 2 and 2 atoms": {"r²SCAN+rVV10": 0.2, "RPBE": -0.05, "PBEsol": 0.19}}, "agreement_on_the_sign": {"heaped less flat, for the whole cluster (positive if flat is lower)": "all 3 methods agree", "binding per atom, against lone adatoms": "the methods disagree"}, "structures_in_r²SCAN+rVV10": {"surface_cell_ang": [[11.67, 0.0], [0.0, 11.67]], "flat": {"shape": "planar", "raised_atoms": 0, "distances_between_neighbours_ang": [2.9, 2.9, 2.9, 2.9], "each_atom's_nearest_in_the_slab_ang": ["Zr 2.78, Zr 2.94, N 3.15, N 3.17", "Zr 2.78, Zr 2.93, N 3.15, N 3.16", "Zr 2.78, Zr 2.94, N 3.16, N 3.16", "Zr 2.78, Zr 2.95, N 3.16, N 3.17"], "heights_over_the_clean_slab's_highest_atom_but_H_ang": [2.5, 2.5, 2.5, 2.51], "largest_move_of_a_slab_atom_but_H_ang": 0.54, "bader_charge_e": -2.4, "atoms'_Hirshfeld_moments_muB": [0.0, 0.0, 0.0, 0.0], "moment_of_the_cell_muB": 0.0, "work_function_eV": 3.76, "binding_within_the_cluster_lifted_off_and_frozen_eV": 5.12, "binding_of_that_frozen_cluster_to_the_slab_eV": 9.32, "distance_to_its_periodic_image_ang": 8.5, "atoms_from_its_middle_ang": ["Au 1.71 -1.12 0.00", "Au -1.13 -1.71 0.00", "Au -1.72 1.12 0.00", "Au 1.13 1.71 0.00"], "nearest_slab_atoms_ang": ["Zr 1.80 2.69 -2.51", "Zr -2.71 1.79 -2.51", "Zr 2.69 -1.81 -2.51", "Zr -1.81 -2.71 -2.51", "Zr -0.01 -0.01 -2.11", "N 2.23 0.44 -2.68", "N 0.45 -2.25 -2.68", "N -0.46 2.23 -2.68", "N -2.25 -0.46 -2.68"]}, "heaped": {"shape": "three-dimensional", "raised_atoms": 1, "distances_between_neighbours_ang": [2.7, 2.7, 2.82, 2.92, 2.92], "each_atom's_nearest_in_the_slab_ang": ["Zr 2.73, Zr 2.99", "Zr 2.74, Zr 2.92, N 3.06", "Zr 4.04", "Zr 2.74, Zr 2.92, N 3.06"], "heights_over_the_clean_slab's_highest_atom_but_H_ang": [2.51, 2.46, 4.33, 2.46], "largest_move_of_a_slab_atom_but_H_ang": 0.44, "bader_charge_e": -2.21, "atoms'_Hirshfeld_moments_muB": [0.0, 0.0, 0.0, 0.0], "moment_of_the_cell_muB": 0.0, "work_function_eV": 4.18, "binding_within_the_cluster_lifted_off_and_frozen_eV": 5.62, "binding_of_that_frozen_cluster_to_the_slab_eV": 7.84, "distance_to_its_periodic_image_ang": 8.7, "atoms_from_its_middle_ang": ["Au -0.90 -1.35 -0.43", "Au -1.32 1.54 -0.48", "Au 0.29 0.44 1.39", "Au 1.93 -0.63 -0.48"], "nearest_slab_atoms_ang": ["Zr -1.56 -2.34 -2.88", "Zr 2.95 -1.42 -2.89", "Zr -2.45 2.18 -2.89", "Zr 0.22 0.32 -2.65", "N -0.14 2.63 -3.08", "N 2.48 0.88 -3.08", "N 0.70 -1.89 -3.14", "N -2.01 -0.08 -3.14"]}}, "lone_adatom": {"binding_against_the_free_atom_eV": {"r²SCAN+rVV10": 3.52, "RPBE": 2.64, "PBEsol": 3.23}, "in_r²SCAN+rVV10": {"each_atom's_nearest_in_the_slab_ang": ["Zr 2.91, Zr 2.91, N 3.04, N 3.04"], "heights_over_the_clean_slab's_highest_atom_but_H_ang": [2.4], "largest_move_of_a_slab_atom_but_H_ang": 0.15, "bader_charge_e": -0.73, "atoms'_Hirshfeld_moments_muB": [0.0], "moment_of_the_cell_muB": 0.0, "work_function_eV": 2.89}}, "free_atom's_unpaired_electrons": {"r²SCAN+rVV10": 1.0, "RPBE": 1.0, "PBEsol": 1.0}, "bulk_metal_cohesive_energy_eV": {"r²SCAN+rVV10": 3.82, "RPBE": 2.46, "PBEsol": 3.73}, "clean_slab_in_r²SCAN+rVV10": {"work_function_eV": 2.29}, "other_runs": "Those of the lone adatom, the clean slab and the other references are in this pair's record of two atoms, and each smaller cluster's in its own.", "notes_on_the_results": {"doubts": ["The program questioned the state or energy of the heaped cluster in r²SCAN+rVV10 (density_in_vacuum) and the heaped cluster in RPBE (density_in_vacuum)."]}, "run_times": ["relaxations with a learned potential, and not DFT, 5 runs (108 atoms): 1 to 13 s each on one shared H100.", "search for a cluster's structures on the learned potential PET-MAD-S v1.6.0 (108 atoms): 520 s on 8 vCPUs (AMD EPYC).", "search for a cluster's structures on the learned potential PET-OMat-S v1.0.0 (108 atoms): 484 s on 8 vCPUs (AMD EPYC).", "r²SCAN+rVV10 points of a first look at a cluster, in the DFT code, 7 runs (108 atoms): 107 to 351 s each on 8 vCPUs (AMD EPYC, AMD EPYC 9755, Intel Xeon).", "r²SCAN+rVV10 points of a first look at a cluster (first steps chosen on PET-OMat-S v1.0.0, corrected to them), in the DFT code, 7 runs (108 atoms): 105 to 493 s each on 8 vCPUs (AMD EPYC, Intel Xeon).", "r²SCAN+rVV10 points of a first look at a cluster (first steps chosen on PET-MAD-S v1.6.0, corrected to them), in the DFT code, 5 runs (108 atoms): 111 to 276 s each on 8 vCPUs (AMD EPYC, AMD EPYC 9755, Intel Xeon).", "r²SCAN+rVV10 points that relax a cluster (first steps chosen on PET-OMat-S v1.0.0, corrected to them), in the DFT code, 3 runs (108 atoms): 202 to 1,093 s each on 8 vCPUs (AMD EPYC, Intel Xeon).", "r²SCAN+rVV10 points that relax a cluster, with the search for lower states (first steps chosen on PET-OMat-S v1.0.0, corrected to them), in the DFT code (108 atoms): 2,294 s on 32 vCPUs (AMD EPYC 9755).", "r²SCAN+rVV10 points that relax a cluster, with the search for lower states (first steps chosen on PET-MAD-S v1.6.0, corrected to them), in the DFT code, 2 runs (108 atoms): 1,501 to 2,043 s each on 32 vCPUs (AMD EPYC, Intel Xeon).", "RPBE points that relax a cluster, with the search for lower states (first steps chosen on PET-OMat-S v1.0.0, corrected to them), in the DFT code (108 atoms): 493 s on 32 vCPUs (AMD EPYC).", "PBEsol points that relax a cluster, with the search for lower states (first steps chosen on PET-OMat-S v1.0.0, corrected to them), in the DFT code (108 atoms): 637 s on 32 vCPUs (AMD EPYC).", "r²SCAN+rVV10 single points of a cluster lifted off its slab, with the search for lower states, in the DFT code, 2 runs (4 atoms): 80 to 97 s each on 8 vCPUs (AMD EPYC 9755).", "RPBE points that relax a cluster, with the search for lower states (first steps chosen on PET-MAD-S v1.6.0, corrected to them), in the DFT code (108 atoms): 280 s on 32 vCPUs (AMD EPYC).", "PBEsol points that relax a cluster, with the search for lower states (first steps chosen on PET-MAD-S v1.6.0, corrected to them), in the DFT code (108 atoms): 334 s on 32 vCPUs (AMD EPYC)."]}